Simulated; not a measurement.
{"series": "Adsorption of H2O on α-Al₂O₃(0001)", "what_changes": "how the surface is ended", "about": "These values are gathered from the members' own records, and the series may have further members that aren't given here. A pair of members is compared in the methods that have both. The methods disagree on it if two put it in opposite orders, each by more than any stated margin, and it's otherwise too close to tell if one is within that margin. Signs are counted likewise. A percentage is null where the mean size is within the margin. Agreement between methods doesn't show that they're right.", "quantities": [{"quantity": "adsorption energy, in eV", "methods_and_checks": ["Plane-wave PAW DFT, with one adsorbate in a periodic slab's cell. A learned potential proposed the poses, r²SCAN+rVV10 relaxed the best, and the other functionals took its lowest structure, which they relaxed again on metals and left as it was elsewhere, so another form may be lower in them. Each value is for the lowest structure found in which the adsorbate stays whole, counted from the clean slab and the free adsorbate, and is negative for binding. A member that reacted in every start, or in effect in its lowest structure, is missing. Reactions weren't searched for and no barrier was calculated, so a member with no remark on a lower product may be only metastable too. Members can also differ in their cell, as each one's coverage shows, and unlike surfaces in their slab's thickness and in how fully they're ended."], "members": [{"member": "bare α-Al₂O₃(0001)", "note": "0.7 per nm²; O bonded to the surface's Al at 1.93 Å", "r²SCAN+rVV10": -1.43, "rev-vdW-DF2": -1.27, "RPBE-D3": -1.16, "HSE06-D3": -1.38, "ωB97M-V": -1.37}, {"member": "chlorinated α-Al₂O₃(0001), with 5.1 terminal Cl and 5.1 bridging OH per nm²", "note": "0.7 per nm²; O bonded to the surface's Al at 1.99 Å, hydrogen-bonded; its class is unchecked against measurements", "r²SCAN+rVV10": -0.86, "rev-vdW-DF2": -0.74, "RPBE-D3": -0.6, "HSE06-D3": -0.75, "ωB97M-V": -0.8}, {"member": "fluorinated α-Al₂O₃(0001), with 15.3 bridging F per nm²", "note": "0.7 per nm²; no bond to the surface; its class is unchecked against measurements", "r²SCAN+rVV10": -0.16, "rev-vdW-DF2": -0.12, "RPBE-D3": -0.11, "HSE06-D3": -0.13, "ωB97M-V": -0.15}, {"member": "fluorinated α-Al₂O₃(0001), with 5.1 terminal F and 5.1 bridging F per nm²", "note": "0.7 per nm²; O bonded to the surface's Al at 1.89 Å, hydrogen-bonded, with 1 Al–F bond of the slab opened; its class is unchecked against measurements", "r²SCAN+rVV10": -1.46, "rev-vdW-DF2": -1.27, "RPBE-D3": -1.08, "HSE06-D3": -1.34, "ωB97M-V": -1.4}, {"member": "hydroxylated α-Al₂O₃(0001), with 15.3 bridging OH per nm²", "note": "0.7 per nm²; hydrogen-bonded; its class is unchecked against measurements", "r²SCAN+rVV10": -0.7, "rev-vdW-DF2": -0.66, "RPBE-D3": -0.6, "HSE06-D3": -0.68, "ωB97M-V": -0.62}, {"member": "hydroxylated α-Al₂O₃(0001), with 5.1 terminal OH and 5.1 bridging OH per nm²", "note": "0.7 per nm²; hydrogen-bonded; its class is unchecked against measurements", "r²SCAN+rVV10": -1.04, "rev-vdW-DF2": -0.95, "RPBE-D3": -0.85, "HSE06-D3": -0.97, "ωB97M-V": -0.93}], "agreement": {"margin": 0.05, "all methods": {"on_each_member's_sign": {"agree": 6, "disagree": 0}, "on_each_pair's_order": {"agree": 13, "disagree": 0, "too_close_to_tell": 2}}, "rev-vdW-DF2 against r²SCAN+rVV10": {"on_each_member's_sign": {"agree": 6, "disagree": 0}, "on_each_pair's_order": {"agree": 14, "disagree": 0, "too_close_to_tell": 1}, "mean_difference": 0.107, "mean_absolute_difference_as_percent_of_the_mean_size": 11.3, "mean_absolute_difference_in_changes_between_members_as_percent_of_their_mean_size": 12.9}, "RPBE-D3 against r²SCAN+rVV10": {"on_each_member's_sign": {"agree": 6, "disagree": 0}, "on_each_pair's_order": {"agree": 13, "disagree": 0, "too_close_to_tell": 2}, "mean_difference": 0.208, "mean_absolute_difference_as_percent_of_the_mean_size": 22.1, "mean_absolute_difference_in_changes_between_members_as_percent_of_their_mean_size": 25.1}, "HSE06-D3 against r²SCAN+rVV10": {"on_each_member's_sign": {"agree": 6, "disagree": 0}, "on_each_pair's_order": {"agree": 14, "disagree": 0, "too_close_to_tell": 1}, "mean_difference": 0.0667, "mean_absolute_difference_as_percent_of_the_mean_size": 7.1, "mean_absolute_difference_in_changes_between_members_as_percent_of_their_mean_size": 8.6}, "ωB97M-V against r²SCAN+rVV10": {"on_each_member's_sign": {"agree": 6, "disagree": 0}, "on_each_pair's_order": {"agree": 14, "disagree": 0, "too_close_to_tell": 1}, "mean_difference": 0.0633, "mean_absolute_difference_as_percent_of_the_mean_size": 6.7, "mean_absolute_difference_in_changes_between_members_as_percent_of_their_mean_size": 6.3}}}]}